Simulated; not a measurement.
{"formula": "Tm3SbO7", "space_group": "Cmcm", "property": "band gap", "method": {"name": "HSE06, without phonons or spin–orbit coupling, but for the values that name the coupling", "program": "our DFT code", "known_error": "In our tests on crystals other than halides to which it gave 4 to 6 eV, HSE06 missed 14 measured band gaps by 0.4 eV on average, nearly always too narrow, and 28 edges of absorption by as much, either way."}, "notes": ["Real 4f levels can lie within the gap, and absorb light below it.", "Coordinates of k are in the reciprocal axes of the conventional cell.", "The remaining notes are on the crystal's structure and ground state.", "Tm is calculated as trivalent, with its 4f electrons held in the core, so their moment and levels are left out. Its PAW file is pslibrary's, regenerated with an added f projector that was set by agreement with VASP.", "Tm's empty 4f level may really lie below the conduction band, and narrow the gap.", "The ground state's values with spin–orbit coupling are our DFT code's without it, plus the changes that VASP finds in r²SCAN, since our DFT code can't add it with our PAW files that hold 4f electrons in the core."], "values": {"band_gap_eV": 4.79, "gap_type": "indirect", "valence_top_at": "zone-boundary point k = (0, 1, 0)", "conduction_bottom_at": "Γ", "least_direct_gap_eV": 5.09, "least_direct_gap_at": "Γ", "band_gap_with_spin_orbit_eV": 4.78, "least_direct_gap_with_spin_orbit_eV": 5.09}, "structure": {"cell": {"a": 7.317, "b": 10.328, "c": 7.352}, "sites": [["Tm", "4a", 0, 0, 0], ["Tm", "8g", 0.2336, 0.2657, 0.25], ["Sb", "4b", 0, 0.5, 0], ["O", "4c", 0, 0.1378, 0.25], ["O", "4c", 0, 0.4276, 0.25], ["O", "4c", 0, 0.8697, 0.25], ["O", "16h", 0.1989, 0.3746, 0.5311]], "relaxed_in": "r²SCAN", "starting_structure": "a guess, made by putting other elements into another crystal's structure, and relaxing or resizing it with learned potentials"}, "ground_state": {"method": "r²SCAN", "program": "our DFT code", "energy_above_hull_meV_per_atom": 0, "band_gap_eV": 3.77, "band_gap_with_spin_orbit_eV": 3.76, "magnetic_order_without_4f_moments": "none"}, "notes_on_the_results": {"notes": ["The gap with spin–orbit coupling is HSE06's, less the 0.01 eV that the coupling takes from the gap in VASP's r²SCAN on this structure. That is only an estimate. The least direct gap with it is estimated in the same way. The coupling can't be added in our DFT code, since our PAW files with 4f electrons in the core are only scalar-relativistic."]}, "run_times": {"this_property": ["Our DFT code, HSE06 single point with band energies (22 atoms, 3×3×3 k-mesh, bands at 5 k-points): 2.7 min on 16 vCPUs (Intel Xeon)."]}}